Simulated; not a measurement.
{"material": "P-3m1 GeSb₄Te₇(0001) on P6₃/mmc BN(0001)", "family": "junctions of semiconductors and insulators", "design": {"substrate": "BN", "film": "GeSb4Te7", "fit": 1}, "method": "Our DFT code. r²SCAN+rVV10 with PAW at 480 eV and a dipole correction, on two stoichiometric slabs that meet at one interface, in vacuum. A metal's slab is about 12 Å thick, and another's about 18 to 22 Å, or less in the densest crystals. The learned potential PET-MAD, with D3, thins the strained film, relaxes each slab's far face, and searches the placings of a few stored endings. It moves a magnetic metal, and some other magnets, only as a whole, and those thin as a usual metal does. For up to three pairs of endings, DFT then relaxes up to 6 Å on each side of the interface, with the rest of the film rigid, and the same atoms of each slab alone. The values are those of the pair with the highest work of separation less the cost of its two cuts, which is the potential's less what the bare slabs gain in DFT. Band edges are the unstrained bulk crystals' in HSE06, plus spin–orbit shifts from r²SCAN in VASP where an element is as heavy as Cu (in a magnet, only with Se, Br, Te or I). They are lined up by the atoms' potentials in each slab's middle, and followed to the interface along any field there. Where a metal's carriers enter r²SCAN's own bands, they are read just behind the relaxed atoms. The crystals were relaxed once beforehand in VASP's r²SCAN+rVV10, and PET-MAD ranked their faces.", "check_against_measurements": {"summary": "The valence offsets were compared with published measurements on 103 pairs, whatever face was measured, and the conduction offsets on 40, many of them derived from measured gaps. They were 0.91 and 0.93 eV off (root mean square). Half of the valence offsets were within 0.38 eV, but 19 missed by over 1 eV, and the worst by 3.9 eV. Sorted afterwards, those with a face that is said to be made neutral by a partly filled plane, or with a warning of a field, did no better than predicting no change, and those with a gap of over 6 eV were about 1.2 eV off. The work and the dipole are unchecked. About a fifth of the library was added after this comparison: most of its magnets, ordered alloys and semimetals, every crystal of over 24 atoms, and those with Pr, Nd or a noble gas.", "properties": {"valence offset": {"bar": "missed, with a mean error in a change of 0.92 eV, against a bar of 0.35 and 1.76 for predicting no change", "least_change_taken_as_resolved": "0.95 eV"}, "conduction offset": {"bar": "missed, with a mean error in a change of 0.70 eV, against a bar of 0.35 and 1.42 for predicting no change", "least_change_taken_as_resolved": "0.95 eV"}}}, "no_result": "The band edges of bulk GeSb₄Te₇ couldn't be calculated, so no DFT was run on the interface. The electrons did not reach self-consistency.", "run_times": ["structure search with the learned potential PET-MAD and D3 (48 atoms): 176 s on 16 vCPUs (AMD EPYC).", "r²SCAN+rVV10 potentials and edges of a bulk crystal in our DFT code, 2 runs (4 to 12 atoms): 3 to 17 s each on 16 vCPUs (AMD EPYC).", "HSE06 band edges of a bulk crystal in our DFT code, 2 runs (4 to 12 atoms): 4 to 36 s each on 16 vCPUs (AMD EPYC).", "a step, with no result: 393 s on 16 vCPUs (AMD EPYC)."]}